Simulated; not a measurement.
{"formula": "La2YSbO7", "space_group": "Imma", "property": "elastic stiffness", "method": {"name": "r²SCAN, from the stresses under strains of about 1% with the atoms relaxed, at 0 K", "program": "dft", "known_error": "In our tests of r²SCAN on semiconductors and insulators without moments, the bulk modulus was typically 6% from the measured one (167 crystals), and the shear modulus 4%, mostly too high (57)."}, "notes": ["The constants are the independent ones, in Voigt's notation, with x along a and y in the plane of a and b.", "The first three moduli are a polycrystal's, as Hill's means of Reuss's and Voigt's bounds, and they give the sound speeds and the Debye temperature. The hydrostatic bulk modulus is a single crystal's, in the limit of zero pressure. The minimum conductivity is Cahill's estimate of what vibrations alone would carry in the same solid fully disordered, at high temperature, and isn't the crystal's.", "An elastically stable crystal can still have unstable vibrations.", "The values leave out spin–orbit coupling.", "The remaining notes are on the crystal's structure and ground state.", "The gap in r²SCAN is typically 20 to 30% too narrow, by our tests."], "values": {"bulk_modulus_GPa": 156, "shear_modulus_GPa": 81.7, "young_modulus_GPa": 209, "poisson_ratio": 0.28, "elastically_stable": true, "elastic_constants_GPa": {"C11": 240, "C12": 93.7, "C13": 97.0, "C22": 296, "C23": 123, "C33": 251, "C44": 99.8, "C55": 77.1, "C66": 77.8}, "density_g_per_cm3": 6.19, "hydrostatic_bulk_modulus_GPa": 155, "bulk_modulus_bounds_GPa": [155, 157], "shear_modulus_bounds_GPa": [81.0, 82.4], "universal_anisotropy_index": 0.1, "bulk_over_shear_modulus": 1.91, "young_moduli_along_x_y_z_GPa": [193, 225, 184], "linear_compressibilities_along_x_y_z_per_TPa": [2.66, 1.64, 2.15], "longitudinal_sound_speed_km_per_s": 6.54, "transverse_sound_speed_km_per_s": 3.63, "mean_sound_speed_km_per_s": 4.05, "debye_temperature_K": 492, "minimum_lattice_thermal_conductivity_W_per_m_K": 1.3}, "structure": {"cell": {"a": 7.644, "b": 7.741, "c": 10.881}, "sites": [["La", "4a", 0, 0, 0], ["La", "4c", 0.25, 0.25, 0.25], ["Y", "4d", 0.25, 0.25, 0.75], ["Sb", "4b", 0, 0, 0.5], ["O", "4e", 0, 0.25, 0.1296], ["O", "4e", 0, 0.25, 0.4436], ["O", "4e", 0, 0.25, 0.857], ["O", "16j", 0.1899, 0.0252, 0.6231]], "relaxed_in": "r²SCAN", "starting_structure": "a guess, made by putting other elements into another crystal's structure, and relaxing or resizing it with learned potentials"}, "ground_state": {"method": "r²SCAN", "program": "dft", "energy_above_hull_meV_per_atom": 0, "magnetic_order": "none"}, "run_times": {"this_property": ["r²SCAN relaxation in a fixed cell for the elastic constants, 6 runs (22 atoms, 72 k-points): from 15 s (3 steps) to 21 s (4 steps) on 16 vCPUs (AMD EPYC), summing to 1.8 min."]}}